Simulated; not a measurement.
{"formula": "RaCaSi", "space_group": "P4/nmm", "property": "band gap", "method": {"name": "HSE06, without phonons or spin–orbit coupling, but for the values that name the coupling", "program": "dft", "known_error": "In our tests on 27 semiconductors to which it gave under 1 eV, HSE06 missed the measured gap by 0.2 eV on average."}, "notes": ["The change that spin–orbit coupling makes to the gap is from HSE06 made self-consistent with it.", "In our tests on 16 gaps under 4 eV, HSE06 with the coupling was 0.2 eV narrower than measured on average, and it can be 1 eV narrower in an ionic crystal.", "The remaining notes are on the crystal's structure and ground state.", "Nearly all the compounds of Ra from which the hull is built are copies of like elements' compounds, so a missing competing phase is likelier than usual."], "values": {"band_gap_eV": 0.49, "gap_type": "direct", "valence_top_at": "Γ", "conduction_bottom_at": "Γ", "least_direct_gap_eV": 0.49, "band_gap_with_spin_orbit_eV": 0.43, "least_direct_gap_with_spin_orbit_eV": 0.43}, "structure": {"origin_choice": 2, "cell": {"a": 5.118, "c": 8.102}, "sites": [["Ra", "2c", 0.25, 0.25, 0.3612], ["Ca", "2a", 0.75, 0.25, 0], ["Si", "2c", 0.25, 0.25, 0.7884]], "relaxed_in": "r²SCAN", "starting_structure": "a guess, made by putting other elements into another crystal's structure, with its cell estimated from like compounds, by learned potentials and a fit to DFT's volumes"}, "ground_state": {"method": "r²SCAN", "program": "dft", "energy_above_hull_meV_per_atom": 0, "band_gap_eV": 0.25, "band_gap_with_spin_orbit_eV": 0.21, "magnetic_order": "none"}, "notes_on_the_results": {"notes": ["The coupling changes the ground state's gap by at most a third, and on average narrows its direct gaps by under a third of the least one, so the bands are taken not to be inverted by it."]}, "run_times": {"this_property": ["HSE06 single point with band energies, 2 runs (6 atoms, 64 k-points): 16 s (bands at 3 k-points) and 21 s (bands at 2 k-points) on 16 vCPUs (Intel Xeon).", "HSE06+SOC single point (6 atoms, 64 k-points): 3.1 min on 32 vCPUs (Intel Xeon).", "HSE06+SOC single point with band energies (6 atoms, 64 k-points, bands at 3 k-points): 11 min on 32 vCPUs (Intel Xeon).", "Together these used 7.6 vCPU-hours."]}}